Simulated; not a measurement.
{"subject": "A step of wet etching: the Zr–N bond of Zr(NH₂)₃–NHZr(NH₂)₃, attacked in water by H₂O₂, keeping its O–O bond, with 3 further water molecules", "context": "The cluster is a free molecule that stands for one site of a nitrogen-rich nitride of Zr, with no lattice to hold it. A metal starts with at most four neighbours here, fewer than it has in many solids, and so may react far more easily than its film. Its levels include its uptake of water, which is taken to be fast, so they aren't like for like with a nonmetal's. It can take up only the case's own few waters, which it shares with any second metal, so it may still have too few. The etchant is met in peroxide baths. Clusters and etchants are crossed systematically, so this needn't be a workable etch, and one step's rate isn't a film's etch rate.", "cluster_smiles": "[NH2][Zr]([NH2])([NH2])[NH:2][Zr:1]([NH2])([NH2])[NH2]", "etchant_smiles": "[OH:3]O", "numbered_atoms": "1 is the centre, 2 leaves it, and 3 or an atom like it attacks. Protons on N, O, S and halogens are free to move, so the names are of the starting forms.", "total_charge": 0, "method": {"search": "A learned potential (OrbMol-v2), with a correction for the solvent that we fitted to DFT, searched at random for the complexes, intermediates and saddles, with protons passing directly or by way of the other molecules. It kept only paths on which the named etchant breaks the named bond, though a water may bind the centre too, and which leave the cluster's other bonds whole. So an attack by another of the molecules, on another bond or on a capping group may be faster.", "structures_and_vibrations": "B3LYP-D4 in PySCF, in a C-PCM continuum of water with SMD's radii (but at least 2 Å for metals), then converged the lowest candidates, followed each saddle downhill to both its ends by relaxations in short steps, and gave the vibrations, by differences of its forces. Its basis is def2-SVP on H to F, and def2-TZVP on heavier atoms without the main groups' f functions, with diffuse functions on N, chalcogens and halogens. Every structure, vibration and energy here is from DFT or beyond. "}, "no_result": "No relaxation of [NH2][Zr]([NH2])([NH2])[NH][Zr]([NH2])([NH2])[NH2] converged with its bonds intact.", "run_times": ["search by a learned potential (OrbMol-v2) plus a model of solvation (35 atoms): 791 s on 32 vCPUs (Intel Xeon).", "search by a learned potential (OrbMol-v2) plus a model of solvation, 4 runs (13 to 22 atoms): 34 to 353 s each on 16 vCPUs (AMD EPYC).", "relaxation of the lowest candidates by B3LYP-D4 in C-PCM water, in PySCF, 2 runs (22 atoms): 437 to 2,245 s each on 8 vCPUs (AMD EPYC).", "relaxation of the lowest candidates by B3LYP-D4 in C-PCM water, in PySCF, 3 runs (4 to 13 atoms): 19 to 162 s each on 4 vCPUs (AMD EPYC).", "vibrations by B3LYP-D4 in C-PCM water, in PySCF, 3 runs (4 to 13 atoms): 13 to 360 s each on 4 vCPUs (AMD EPYC, Intel Xeon).", "search by a learned potential (OrbMol-v2) plus a model of solvation (4 atoms): 60 s on 4 vCPUs (AMD EPYC)."]}